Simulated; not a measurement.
{"formula": "GdPdSbO6", "space_group": "P312", "property": "effective masses", "method": {"name": "r²SCAN without spin–orbit coupling or phonons, as the bare bands' conductivity masses, averaged over each edge's carriers at 300 K", "program": "The DFT code and BoltzTraP2 26.3.1", "known_error": "We have no test on magnets or on bands as narrow as its holes', whose masses depend strongly on the functional, and whose real carriers often hop as small polarons."}, "notes": ["A carrier's mass is the harmonic mean over directions.", "The distance to the next band is the least at one k-point, among the states within 0.1 eV of the edge.", "A density-of-states mass is that of one band with both spins which would hold as many carriers.", "The moments are held in their order, which a real crystal may have lost at 300 K. Another order, even of nearly the same energy, can halve or double a heavy mass.", "Coordinates of k are in the reciprocal axes of the conventional cell.", "The remaining notes are on the crystal's structure and ground state.", "The gap in r²SCAN is typically 20 to 30% too narrow, by our tests.", "r²SCAN can choose the wrong magnetic order, or give one to a crystal that really has none."], "caution": "Some of these results are doubtful; see the notes after them.", "structure": {"cell": {"a": 5.199, "c": 4.969}, "sites": [["Gd", "1a", 0, 0, 0], ["Pd", "1d", "1/3", "2/3", 0.5], ["Sb", "1f", "2/3", "1/3", 0.5], ["O", "6l", 0.3607, 0.0015, 0.28]], "relaxed_in": "r²SCAN", "starting_structure": "a guess, made by putting other elements into another crystal's structure, and relaxing or resizing it with learned potentials"}, "values": {"electron_mass_mₑ": 2.5, "electron_masses_by_direction_mₑ": {"in the ab plane": 2.1, "along c": 3.9}, "electron_density_of_states_mass_mₑ": 2.6, "effective_density_of_conduction_states_at_300_K_per_cm3": 1e+20, "conduction_bottom_at": "near k = (0.33, 0.33, 0.21)", "distance_to_the_next_conduction_band_of_its_spin_eV": 0.3, "distance_to_the_conduction_bottom_of_the_other_spin_eV": 0.06, "hole_mass_mₑ": 3.5, "hole_masses_by_direction_mₑ": {"in the ab plane": 5.2, "along c": 2.1}, "hole_density_of_states_mass_mₑ": 8.6, "effective_density_of_valence_states_at_300_K_per_cm3": 6.3e+20, "valence_top_at": "M", "distance_to_the_next_valence_band_of_its_spin_eV": 0.06, "distance_to_the_valence_top_of_the_other_spin_eV": 0.02}, "ground_state": {"method": "r²SCAN", "program": "dft", "energy_above_hull_meV_per_atom": 0, "magnetic_order": "ferromagnetic", "kind_of_order_is_decided_in_this_method": false}, "notes_on_the_results": {"notes": ["HSE06 puts the valence top near k = (0.66, −0.31, 0.39), so the holes' masses may differ from these.", "The remaining notes are on the crystal's structure and ground state.", "The magnetic order is undecided, since the lowest states are too close to rank with confidence."]}, "run_times": {"this_property": ["r²SCAN single point with band energies, 5 runs (9 atoms, 384 k-points, spin-polarised): from 13 s (bands at 70 k-points) to 24 s (bands at 284 k-points) on 16 vCPUs, summing to 1.7 min.", "BoltzTraP2, band interpolation and Boltzmann transport (9 atoms, 9 bands, 455 irreducible k-points): 16 s on 4 vCPUs (AMD EPYC).", "Together these used 28 vCPU-minutes."]}}